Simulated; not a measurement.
{"property": "nucleation of a metal on a surface: a small cluster, flat against heaped", "metal": "Re", "atoms": 5, "substrate": "Ta(110)", "series": ["Re clusters on Ta(110), by the number of atoms", "Clusters of 5 atoms on Ta(110), by the metal", "Clusters of 5 Re atoms, by the substrate"], "slab": "The slab was cut from the bulk crystal, and its lowest 48 atoms are held. Its cell has 96 atoms.", "method": "Plane-wave PAW DFT, with a dipole correction, a 3×3 k-mesh and 0.15 eV of Gaussian smearing, from which the energies are extrapolated to none. r²SCAN+rVV10 (cutoff 450 eV) chose the structures. RPBE (420 eV) and PBEsol (420 eV) relaxed those again wherever they give a value, with no wider search. Each of these has its own lattice constant. In the DFT code each final energy had a search for lower electronic states with collinear spins, which doesn't try every magnetic order. There is no spin–orbit, zero-point or thermal term, and no vibrations were calculated. The free atom is in each method's lowest state, which needn't be the real atom's.", "search": "The learned potentials PET-MAD-S v1.6.0 and PET-OMat-S v1.0.0 (with D3) relaxed 200 random, grown and altered starts, and any that split or came within 4.3 Å of its periodic image was dropped. r²SCAN+rVV10 at 450 eV on a 2×2 k-mesh shifted off Γ began to relax 12 of their low structures, and went on with 5, of which 3 had the full settings. A potential also chose some of the relaxations' steps, but every structure here ends on DFT's own forces (at most 0.06 eV/Å, or 0.08 in the other relaxed methods).", "definitions": "A cluster is heaped if an atom sits on top of others, or stands over 1.2 Å above one and clearly further from the slab, so an upright one counts. Any other is called flat, and can be tilted, puckered or even three-dimensional. Either may be a saddle. One under which a bond of the slab has parted counts apart, as reacted. Reactions, alloying and defects weren't searched for. But for their difference, the energies are of the lower of flat and heaped, and a positive binding is a gain.", "known_errors": "This method missed our own marks against measurements. In r²SCAN+rVV10, dimers' binding on metals had a median error of 47% (0.09 eV; always guessing the measured median gives 34%), too strong in 6 of 14, with the right sign in 10 of 11 changes over 0.1 eV. Lone atoms' binding, nearly all on metals, had a median error of 26% (0.53 eV; always guessing the measured median gives 15%), too strong in 21 of 26, with the right sign in 48 of 62 changes over 0.1 eV. Whether the flat cluster of six is the lower gave the observed wetting in 50 of 59 pairs, and wrongly said 'wets' in 9 and 'does not wet' in 0, while guessing that metals alone are wetted gets 50. No nitride, silica or passivated face was among these. A search of twice the effort from another seed, on 25 random pairs of this sort, ended over 0.1 eV lower for 8 of 129 structures and as much higher for 1 (by at most 1.2 eV, or 11% of that one's binding against free atoms). It found 6 forms that the first hadn't, and missed 3. With a denser mesh (and a metal one layer thicker) or a wider sheet, the binding per atom of 12 clusters of four against free atoms moved by at most 0.09 eV (2%). Heaped less flat moved by at most 0.11 eV (10% of its mean size), but for one case whose new search missed the lowest heap, by 2.0 eV.", "doubts": ["Some of these results are doubtful; see the notes after them."], "energies_eV": {"heaped less flat, for the whole cluster (positive if flat is lower)": {"r²SCAN+rVV10": 2.21, "RPBE": 1.92, "PBEsol": 2.07}, "binding per atom, against lone adatoms": {"r²SCAN+rVV10": 0.2, "RPBE": 0.12, "PBEsol": 0.3}, "binding of the last atom, against a lone adatom": {"r²SCAN+rVV10": 0.4, "RPBE": 0.34, "PBEsol": 0.53}, "energy per atom over the bulk metal": {"r²SCAN+rVV10": 0.76, "RPBE": 0.61, "PBEsol": 0.87}, "binding per atom, against free atoms": {"r²SCAN+rVV10": 7.2, "RPBE": 6.43, "PBEsol": 7.92}, "binding against two clusters, of 3 and 2 atoms": {"r²SCAN+rVV10": 0.98, "RPBE": 0.72, "PBEsol": 1.1}}, "agreement_on_the_sign": {"heaped less flat, for the whole cluster (positive if flat is lower)": "all 3 methods agree", "binding per atom, against lone adatoms": "all 3 methods agree"}, "structures_in_r²SCAN+rVV10": {"surface_cell_ang": [[11.41, -8.07], [7.61, 10.76]], "flat": {"shape": "planar", "raised_atoms": 0, "distances_between_neighbours_ang": [2.53, 2.54, 2.58, 2.65, 2.72, 2.83], "each_atom's_nearest_in_the_slab_ang": ["Ta 2.48, Ta 2.61", "Ta 2.47, Ta 2.67", "Ta 2.44, Ta 2.53", "Ta 2.46, Ta 2.64", "Ta 2.55, Ta 2.55"], "heights_over_the_clean_slab's_highest_atom_but_H_ang": [1.99, 1.88, 1.83, 1.86, 2.04], "largest_move_of_a_slab_atom_but_H_ang": 0.18, "bader_charge_e": -3.23, "atoms'_Hirshfeld_moments_muB": [0.0, 0.0, 0.0, 0.0, 0.0], "moment_of_the_cell_muB": 0.0, "work_function_eV": 4.57, "binding_within_the_cluster_lifted_off_and_frozen_eV": 11.63, "binding_of_that_frozen_cluster_to_the_slab_eV": 24.38, "distance_to_its_periodic_image_ang": 7.6, "atoms_from_its_middle_ang": ["Re -1.20 0.59 0.07", "Re 1.37 0.35 -0.04", "Re -2.17 3.05 -0.09", "Re -0.27 -1.96 -0.06", "Re 2.26 -2.03 0.12"], "nearest_slab_atoms_ang": ["Ta -3.25 1.81 -1.89", "Ta 0.59 -0.83 -2.07", "Ta -0.30 1.89 -1.85", "Ta -1.27 4.55 -1.92", "Ta 1.54 -3.51 -1.82", "Ta 3.44 -0.86 -1.81", "Ta -2.26 -0.83 -1.84", "Ta -1.33 -3.57 -1.87", "Ta 2.58 1.87 -1.87", "Ta -4.11 4.51 -1.75", "Ta 4.42 -3.55 -1.81"]}, "heaped": {"shape": "three-dimensional", "raised_atoms": 1, "distances_between_neighbours_ang": [2.38, 2.38, 2.42, 2.61, 2.62, 2.87, 2.89, 2.89, 3.28], "each_atom's_nearest_in_the_slab_ang": ["Ta 2.49, Ta 2.68, Ta 2.83", "Ta 3.88", "Ta 2.56, Ta 2.56, Ta 2.81", "Ta 2.49, Ta 2.68, Ta 2.83", "Ta 2.52, Ta 2.52"], "heights_over_the_clean_slab's_highest_atom_but_H_ang": [1.83, 3.6, 2.01, 1.83, 1.99], "largest_move_of_a_slab_atom_but_H_ang": 0.21, "bader_charge_e": -2.44, "atoms'_Hirshfeld_moments_muB": [0.0, 0.2, 0.5, 0.0, 0.0], "moment_of_the_cell_muB": 0.6, "work_function_eV": 4.48, "binding_within_the_cluster_lifted_off_and_frozen_eV": 13.97, "binding_of_that_frozen_cluster_to_the_slab_eV": 19.83, "distance_to_its_periodic_image_ang": 9.3, "atoms_from_its_middle_ang": ["Re 0.66 1.29 -0.42", "Re 0.39 -0.28 1.35", "Re 1.88 -1.33 -0.24", "Re -0.99 -1.06 -0.42", "Re -1.94 1.37 -0.26"], "nearest_slab_atoms_ang": ["Ta -0.21 0.15 -2.46", "Ta -1.17 2.85 -2.15", "Ta -3.07 0.15 -2.15", "Ta 0.68 -2.58 -2.13", "Ta 2.66 0.22 -2.13", "Ta 1.73 3.00 -2.19", "Ta -2.25 -2.64 -2.19", "Ta 3.60 -2.54 -2.11", "Ta -4.02 2.84 -2.13"]}}, "lone_adatom": {"binding_against_the_free_atom_eV": {"r²SCAN+rVV10": 7.0, "RPBE": 6.31, "PBEsol": 7.61}, "in_r²SCAN+rVV10": {"each_atom's_nearest_in_the_slab_ang": ["Ta 2.44, Ta 2.44, Ta 2.74, Ta 2.74"], "heights_over_the_clean_slab's_highest_atom_but_H_ang": [1.64], "largest_move_of_a_slab_atom_but_H_ang": 0.14, "bader_charge_e": -1.03, "atoms'_Hirshfeld_moments_muB": [0.0], "moment_of_the_cell_muB": 0.0, "work_function_eV": 4.79}}, "free_atom's_unpaired_electrons": {"r²SCAN+rVV10": 5.0, "RPBE": 5.0, "PBEsol": 5.0}, "bulk_metal_cohesive_energy_eV": {"r²SCAN+rVV10": 7.96, "RPBE": 7.04, "PBEsol": 8.79}, "clean_slab_in_r²SCAN+rVV10": {"work_function_eV": 4.99}, "other_runs": "Those of the lone adatom, the clean slab and the other references are in this pair's record of two atoms, and each smaller cluster's in its own.", "notes_on_the_results": {"doubts": ["The program questioned the state or energy of the flat cluster of 4 in r²SCAN+rVV10 (unconfirmed_nonmagnetic_state)."]}, "run_times": ["search for a cluster's structures on the learned potential PET-MAD-S v1.6.0 (101 atoms): 667 s on 8 vCPUs (AMD EPYC).", "search for a cluster's structures on the learned potential PET-OMat-S v1.0.0 (101 atoms): 419 s on 8 vCPUs (AMD EPYC).", "r²SCAN+rVV10 points of a first look at a cluster (first steps chosen on PET-MAD-S v1.6.0, corrected to them), in the DFT code, 7 runs (101 atoms): 740 to 1,628 s each on 32 vCPUs (AMD EPYC, AMD EPYC 9755, Intel Xeon).", "r²SCAN+rVV10 points of a first look at a cluster (first steps chosen on PET-OMat-S v1.0.0, corrected to them), in the DFT code, 5 runs (101 atoms): 410 to 2,561 s each on 32 vCPUs (AMD EPYC, AMD EPYC 9755, Intel Xeon).", "relaxation of a cluster on the slab, with no result as it ran out of memory, 5 runs: 984 to 3,224 s each on 16 vCPUs (AMD EPYC, Intel Xeon).", "r²SCAN+rVV10 points that relax a cluster (first steps chosen on PET-MAD-S v1.6.0, corrected to them), in the DFT code, 3 runs (101 atoms): 663 to 1,616 s each on 8 vCPUs (Intel Xeon).", "r²SCAN+rVV10 points that relax a cluster (first steps chosen on PET-OMat-S v1.0.0, corrected to them), in the DFT code (101 atoms): 1,019 s on 8 vCPUs (AMD EPYC).", "r²SCAN+rVV10 points that relax a cluster, with the search for lower states (first steps chosen on PET-MAD-S v1.6.0, corrected to them), in the DFT code, 3 runs (101 atoms): 1,337 to 5,308 s each on 32 vCPUs (AMD EPYC, Intel Xeon).", "RPBE points that relax a cluster, with the search for lower states (first steps chosen on PET-MAD-S v1.6.0, corrected to them), in the DFT code, 2 runs (101 atoms): 574 to 930 s each on 32 vCPUs (AMD EPYC).", "PBEsol points that relax a cluster, with the search for lower states (first steps chosen on PET-MAD-S v1.6.0, corrected to them), in the DFT code, 2 runs (101 atoms): 872 to 1,046 s each on 32 vCPUs (Intel Xeon).", "r²SCAN+rVV10 single points of a cluster lifted off its slab, with the search for lower states, in the DFT code, 2 runs (5 atoms): 407 to 418 s each on 8 vCPUs (AMD EPYC)."]}